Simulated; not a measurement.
{"formula": "RbCaP3O9", "space_group": "P-6c2", "property": "relaxed structure and formation energy", "method": {"name": "r²SCAN", "program": "dft", "known_error": "On oxides and halides in our tests, it missed measured formation enthalpies by 0.07 eV per atom and volumes by 1% on average. Its competing phases and elements may have used any of our builds. Put on one zero, their energies agreed within 0.13 meV per atom in nine of ten, but about one magnetic run in fifty ended in another state."}, "notes": ["A learned potential took the relaxation's first steps, and DFT finished it. No distortion of lower symmetry was looked for, except any that an order of spins or orbitals brings, so the crystal may be unstable against one.", "The hull is built from a list of measured and predicted phases of these elements, in the same method. Most of those were relaxed by a learned potential and then loosely by DFT, which in a few left the potential's cell as it was.", "A label such as O1 counts that element's sites, in the structure's order.", "The formation energy is relative to bcc Rb, fcc Ca, black P (measured enthalpies usually start from red P or else from white P, which lies higher) and O₂ molecules.", "Our list of phases has no other structure of this formula, so none was compared.", "The gap in r²SCAN is typically 20 to 30% too narrow, by our tests."], "values": {"formation_energy_eV_per_atom": -2.631, "energy_above_hull_meV_per_atom": 0, "cohesive_energy_eV_per_atom": 5.38, "band_gap_eV": 5.8, "gap_is_direct": false, "least_direct_gap_eV": 5.93, "density_g_per_cm3": 2.76, "volume_Å3_per_atom": 15.58, "magnetic_order": "none", "dimensions_of_bonding": 3, "is_polar": false, "nearest_neighbours_Å": {"P–O": 1.49, "Ca–O": 2.33, "Rb–O": 2.93}, "neighbours": {"Rb": "6 O at 2.93 Å [RbO₆ octahedron, angles 70 to 100°; 6 more O at 3.76 Å]", "Ca": "6 O at 2.33 Å [CaO₆ octahedron]", "P": "4 O (2 at 1.49, 1 at 1.60 and 1 at 1.61 Å)", "O1": "2 P at 1.60 and 1.61 Å (137° apart)", "O2": "1 P at 1.49 Å, 1 Ca at 2.33 Å and 1 Rb at 2.93 Å"}, "shortest_distances_of_other_pairs_Å": {"Rb–Ca": 4.0}, "lowest_mixture_of_other_formulas": [{"formula": "Rb2CaP4O12", "space_group": "I-4", "share_of_atoms": 0.679, "formation_energy_eV_per_atom": -2.582, "structure_is_by_analogy": true}, {"formula": "CaP2O6", "space_group": "Cc", "share_of_atoms": 0.321, "formation_energy_eV_per_atom": -2.721}], "energy_above_that_mixture_meV_per_atom": -4}, "structure": {"cell": {"a": 6.922, "c": 10.51}, "sites": [["Rb", "2a", 0, 0, 0], ["Ca", "2c", "1/3", "2/3", 0], ["P", "6k", 0.4456, 0.0637, 0.25], ["O", "6k", 0.4399, 0.2928, 0.25], ["O", "12l", 0.0541, 0.3992, 0.1285]], "relaxed_in": "r²SCAN", "before_relaxation": {"source": "a guess, made by putting other elements into another crystal's structure, and relaxing or resizing it with learned potentials", "space_group": "P-6c2", "cell": {"a": 6.919, "c": 10.525}, "sites": [["Rb", "2a", 0, 0, 0], ["Ca", "2c", "1/3", "2/3", 0], ["P", "6k", 0.4452, 0.0637, 0.25], ["O", "6k", 0.4393, 0.2929, 0.25], ["O", "12l", 0.0542, 0.399, 0.1287]]}}, "notes_on_the_results": {"notes": ["Through its 6 O, Ca shares corners with 6 P. Through its 4 O, P shares corners with 2 Ca and 2 P (P–O–P 137°). That count leaves out Rb.", "The relaxed crystal is itself among the listed phases, one built by analogy with a form of KCaP₃O₉.", "No moments survive from a start with parallel spins.", "The band gap is indirect, from K to Γ. The least direct gap lies at Γ."]}, "run_times": {"relaxation_and_ground_state": ["The learned potential PET-MAD, first guess at the structure, which DFT may not use (28 atoms): 10 s on 4 vCPUs (AMD EPYC).", "r²SCAN single point, 2 runs (28 atoms): 17 s (144 k-points) and 18 s (48 k-points, spin-polarised) on 4 vCPUs (AMD EPYC).", "r²SCAN relaxation (28 atoms, 48 k-points, 5 steps): 12 s on 16 vCPUs (Intel Xeon).", "r²SCAN single point with band energies (28 atoms, 48 k-points, bands at 22 k-points): 14 s on 16 vCPUs (Intel Xeon).", "r²SCAN single point with band energies (28 atoms, 48 k-points, bands at 12 k-points): 14 s on 4 vCPUs (AMD EPYC).", "Together these used 11 vCPU-minutes."]}}